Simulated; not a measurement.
{"series": "Core-level shifts of the host's atoms around a guest on a site of N next to Sc on a site of Ga in wurtzite GaN", "what_changes": "the guest and the charge, and with them at times the shape or the kind of site", "about": "These values are gathered from the members' own records, and the series may have further members that aren't given here. A pair of members is compared in the methods that have both. The methods disagree on it if two put it in opposite orders, each by more than any stated margin, and it's otherwise too close to tell if one is within that margin. Signs are counted likewise. A percentage is null where the mean size is within the margin. Agreement between methods doesn't show that they're right.", "quantities": [{"quantity": "the N 1s shift of any N that is bonded to H, or else of the defect's own N, or else of the one whose bonds it changes most, or if our count of bonds finds none, of the one within 5.5 Å that has the largest initial-state shift, against its own site in the perfect crystal (or, if it's on none, the mean of the sites), in eV", "methods_and_checks": ["Each is a ΔSCF shift in VASP, with a whole core hole, on r²SCAN's structure in a cell of 156 sites, and is positive for a higher binding energy. A small v is a vacancy. This method missed its lab check: r²SCAN's shifts of hosts' atoms were a mean 56% off those measured for the same bonds at surfaces, at interfaces and in films, mostly too large at charged defects and too small at neutral ones, and its shifts of guests were 89% off. That of Si–H in silicon had the wrong sign, and no metal's line was checked."], "members": [{"member": "F_N–Sc_Ga(+2)", "note": "The N is on or near a site of its own, 2.0 Å from the nearest part of the defect, and has 3 Ga at 1.94 to 1.96 Å and 1 Sc at 2.05 Å.", "r²SCAN": 0.44, "HSE06": 0.45, "PBEsol": 0.42}, {"member": "F_N–Sc_Ga(0)", "note": "The N is on or near a site of its own, 2.1 Å from the nearest part of the defect, and has 3 Ga at 1.91 to 1.95 Å and 1 Sc at 2.09 Å. Another N's initial-state shift in r²SCAN is the other way, +0.29 eV against this one's -0.46.", "r²SCAN": -0.46, "HSE06": -0.46, "PBEsol": -0.44}, {"member": "O_N–Sc_Ga(+1)", "note": "The N is on or near a site of its own, 2.1 Å from the nearest part of the defect, and has 3 Ga at 1.94 to 1.95 Å and 1 Sc at 2.06 Å.", "r²SCAN": 0.06, "HSE06": 0.07, "PBEsol": 0.06}], "agreement": {"margin": 0.1, "all methods": {"on_each_member's_sign": {"agree": 2, "disagree": 0, "too_close_to_tell": 1}, "on_each_pair's_order": {"agree": 3, "disagree": 0}}, "HSE06 against r²SCAN": {"on_each_member's_sign": {"agree": 2, "disagree": 0, "too_close_to_tell": 1}, "on_each_pair's_order": {"agree": 3, "disagree": 0}, "mean_difference": 0.00667, "mean_absolute_difference_as_percent_of_the_mean_size": 2.1, "mean_absolute_difference_in_changes_between_members_as_percent_of_their_mean_size": 1.1}, "PBEsol against r²SCAN": {"on_each_member's_sign": {"agree": 2, "disagree": 0, "too_close_to_tell": 1}, "on_each_pair's_order": {"agree": 3, "disagree": 0}, "mean_difference": 0.0, "mean_absolute_difference_as_percent_of_the_mean_size": 4.2, "mean_absolute_difference_in_changes_between_members_as_percent_of_their_mean_size": 4.4}}}]}